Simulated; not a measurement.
{"material": "R-3m Bi(01-15) on F-43m TiCoSb(100)", "family": "metals on semiconductors and insulators", "design": {"substrate": "TiCoSb", "film": "Bi", "fit": 1}, "method": "One abrupt interface between two stoichiometric slabs in vacuum, at 0 K, with the film strained to the substrate. Indices are on the axes of each space group's standard setting. Each crystal was relaxed beforehand in r²SCAN+rVV10 in VASP. The learned potential PET-MAD ranked its faces and endings, and with D3 chose the arrangement, and but for magnetic metals and some other magnets set the film's thinning and inner displacements and each slab's far face, which DFT holds as they are. r²SCAN+rVV10 in our DFT code (PAW, 480 eV, dipole correction) relaxed up to 6 Å on each side of the interface, and the same atoms of each slab alone, for up to three pairs of endings. The values are those of the pair with the highest work of separation less the cost of its two cuts, which is the potential's less what the bare slabs gain in DFT. Band edges are those of the unstrained bulk crystals in HSE06, plus any spin–orbit shift from r²SCAN in VASP, lined up by the atoms' potentials in each slab's middle, and followed to the interface along any field there.", "check_against_measurements": {"summary": "The barriers were compared with published measurements on 249 pairs, whatever face was measured and with a pair's two barriers related by its measured gap, and were 0.45 eV off for electrons and 0.53 for holes (root mean square), with the largest misses on wide gaps. Their differences between two substrates under one metal beat predicting none, though for electrons only narrowly without the gaps of over 5 eV, but those between two metals on one substrate didn't: they were 0.44 eV off against 0.38, though 70% of those measured at 0.2 eV or more had the right sign. The works were compared with those of 62 pairs, mostly from liquid drops on ceramics or glass and then raised by 28% (the median by which the solid metals' calculated surface energies exceed their liquids' measured surface tensions), and were 0.76 J/m² too high on average, most of all on nitrides, SiC and diamond, and their differences were worse than predicting none (1.04 against 0.54 J/m²). The dipole is unchecked. Where two metals' barriers were calculated to differ by 0.65 eV or more, the measured difference was typically a third of that, so a ranking of metals is the calculation's, and may not hold in real contacts. The 25 electron barriers that were calculated at 0.6 eV or less, with 1.5 eV or more for holes, were 0.5 eV too low on average. About a fifth of the library was added after this comparison: most of its magnets, ordered alloys and semimetals, every crystal of over 24 atoms, and those with Pr, Nd or a noble gas. Eleven electron barriers with those metals, seven of them Cr's, were then 0.77 eV off, or 0.43 without Cr on BN, which was 2.2 eV too low. Three more were stopped unfinished.", "properties": {"electron barrier": {"bar": "missed, with an error in a change of substrate of 0.63 eV, against a bar of 0.40 and 1.31 for predicting no change", "least_change_taken_as_resolved": "0.65 eV"}, "hole barrier": {"bar": "missed, with an error in a change of substrate of 0.80 eV, against a bar of 0.40 and 1.71 for predicting no change", "least_change_taken_as_resolved": "0.8 eV"}}, "failed": {"a barrier's change between two metals on one substrate": "an error of 0.44 eV, against a bar of 0.40 and 0.38 for predicting no change", "work of separation": "an error in a change of 1.04 J/m², against a bar of 0.45 and 0.54 for predicting no change"}}, "known_limit": "Against measurements of liquid metals on crystals with a gap, this method's works of separation did worse than predicting no change. They are those of ideal, clean faces, and can be many times the measured ones, above all on diamond, SiC and nitrides. Our DFT code often warns that a k-mesh, which is shifted off Γ, lacks the crystal's symmetry. For 107 bulk crystals with that warning, the HSE06 gaps were within 0.1 eV of VASP's. Its effect on the slabs is untested.", "warnings": ["Nothing tests how far the two crystals would react in time, or whether this interface could be grown. Other faces, endings or oxygen contents can give very different values."], "caution": "Some of these results are doubtful; see the notes after them.", "substrate": {"formula": "TiCoSb", "space_group": "F-43m", "lattice_lengths_A": [5.84, 5.84, 5.84], "face": "(100)", "cells_in_the_ending": 2, "outer_planes_before_relaxing": "Co, Ti₂Sb₂ at 1.5 Å, Co₂ at 2.9 Å", "on_the_relaxed_bare_face": "each element's outermost atom lies at a depth of 0.0 Å for Co, 1.0 Å for Sb and 1.2 Å for Ti", "hse06_gap_eV": 1.4, "r2scan_rvv10_gap_without_spin_orbit_coupling_eV": 1.21, "spin_orbit_coupling_included": true, "bare_ionisation_energy_eV": 4.64, "bare_electron_affinity_eV": 3.24}, "film": {"formula": "Bi", "space_group": "R-3m", "lattice_lengths_A": [4.524, 4.524, 12.052], "face": "(01-15)", "cells_in_the_ending": 1, "outer_planes_before_relaxing": "Bi, Bi at 0.7 Å, Bi at 2.1 Å, Bi at 2.7 Å", "note": "The lattice lengths are the unstrained crystal's, and the bare levels the strained film's.", "bare_work_function_eV": 3.95}, "fit": "3 cells of Bi(01-15) on 6 of TiCoSb(100), with [12-3-1] along [01-1], in 102.3 Å² and 180 atoms; the film is strained by +3.4% and −4.9% in the plane and +0.0% along its normal", "values": {"electron_barrier_eV": 0.68, "hole_barrier_eV": 0.72, "work_of_separation_J_per_m2": 1.37, "shortest_distance_across_A": 2.61, "interface_dipole_eV": 0.03}, "standard_errors": {"electron_barrier_eV": 0.06, "hole_barrier_eV": 0.06, "interface_dipole_eV": 0.06}, "definitions": {"electron_barrier_eV": "The substrate's conduction edge less the Fermi level.", "hole_barrier_eV": "The Fermi level less the substrate's valence edge.", "work_of_separation_J_per_m2": "The energy to part the interface into two relaxed slabs, with the film still strained.", "shortest_distance_across_A": "The shortest distance between an atom of the substrate and one of the film.", "interface_dipole_eV": "How far joining raises the film's levels against the substrate's, from where a common vacuum level puts them.", "standard_errors": "Rough allowances for tied endings, a field in a slab, charge in r²SCAN's bands or a semimetal's gap on the k-mesh. They aren't statistical, and leave out the method's own error."}, "search": ["the learned potential PET-MAD, with D3's dispersion, relaxed 32 placings, and has a work of separation of 1.21 J/m² for this one", "TiCoSb(100) is made neutral by a partly filled outer plane, and ends, before relaxing and in 2 cells of its face, in Co, Ti₂Sb₂ at 1.5 Å, Co₂ at 2.9 Å", "Bi ends, before relaxing and in one cell of its face, in Bi, Bi at 0.7 Å, Bi at 2.1 Å, Bi at 2.7 Å"], "other_endings": [], "bonding": "shortest distance across 2.61 Å (Bi–Co, the film's atom first); contacts within 1.17 times their covalent radii and 0.7 Å of both atoms' shortest: Bi–Co 8.8 per nm² at 2.61–3.13 Å, Bi–Ti 5.9 per nm² at 2.85–3.23 Å, Bi–Sb 1.0 per nm² at 3.32 Å", "structure": {"cell_A": [[0.0, 8.258, 0.0], [-12.387, -4.129, 0.0], [0.0, 0.0, 48.0]], "symbols": "Co Ti Sb Ti Sb Co Co Ti Sb Ti Sb Co Co Ti Sb Ti Sb Co Co Ti Sb Ti Sb Co Co Ti Sb Ti Sb Co Co Ti Sb Ti Sb Co Co Ti Sb Ti Sb Co Co Ti Sb Ti Sb Co Co Ti Sb Ti Sb Co Co Ti Sb Ti Sb Co Co Ti Sb Ti Sb Co Co Ti Sb Ti Sb Co Co Ti Sb Ti Sb Co Co Ti Sb Ti Sb Co Co Ti Sb Ti Sb Co Co Ti Sb Ti Sb Co Co Ti Sb Ti Sb Co Co Ti Sb Ti Sb Co Co Ti Sb Ti Sb Co Co Ti Sb Ti Sb Co Co Ti Sb Ti Sb Co Co Ti Sb Ti Sb Co Co Ti Sb Ti Sb Co Co Ti Sb Ti Sb Co Bi Bi Bi Bi Bi Bi Bi Bi Bi Bi Bi Bi Bi Bi Bi Bi Bi Bi Bi Bi Bi Bi Bi Bi Bi Bi Bi Bi Bi Bi Bi Bi Bi Bi Bi Bi", "substrate_atoms": 144, "positions_from_the_learned_potential_A": [[-8.26, -2.06, 6.58], [-10.13, -2.06, 7.87], [-8.26, 3.93, 7.62], [-10.52, 2.07, 7.86], [-8.26, 0.21, 7.61], [-10.32, 4.13, 9.21], [-6.19, 4.13, 9.21], [-8.26, 0.0, 10.61], [-10.33, 2.06, 10.69], [-8.26, 4.13, 10.62], [-10.32, -2.06, 10.69], [-8.26, -2.06, 12.11], [-8.26, 2.06, 12.11], [-10.32, -2.06, 13.57], [-8.26, 4.13, 13.57], [-10.32, 2.06, 13.57], [-8.26, 0.0, 13.57], [-10.32, 4.13, 15.03], [-6.19, 4.13, 15.03], [-8.26, 0.0, 16.49], [-10.32, 2.06, 16.49], [-8.26, 4.13, 16.49], [-10.32, -2.06, 16.49], [-8.26, -2.06, 17.95], [-8.26, 2.06, 17.95], [-6.19, 2.06, 19.41], [-8.26, 4.13, 19.41], [-10.32, 2.06, 19.41], [-8.26, 0.0, 19.41], [-10.32, 4.13, 20.87], [-6.19, 4.13, 20.87], [-8.26, 0.0, 22.33], [-10.32, 2.06, 22.33], [-8.26, 4.13, 22.33], [-6.19, 2.06, 22.33], [-8.26, -2.06, 23.79], [-8.26, 2.06, 23.79], [-6.19, 2.07, 25.26], [-8.26, 4.13, 25.22], [-6.19, -2.06, 25.26], [-8.27, 0.0, 25.22], [-10.33, 4.11, 26.7], [-6.19, 4.13, 26.7], [-8.25, 0.1, 28.09], [-10.41, 2.07, 28.31], [-8.26, 4.04, 28.08], [-6.11, 2.06, 28.23], [-8.24, 2.06, 29.57], [-12.39, 2.07, 6.58], [-1.87, 6.2, 7.87], [-0.0, 3.93, 7.62], [-2.26, 2.07, 7.86], [-0.0, 0.21, 7.61], [-2.07, 4.13, 9.21], [-10.32, 0.0, 9.21], [-12.39, -4.13, 10.61], [-2.07, 2.06, 10.69], [-12.39, 0.0, 10.62], [-2.06, 6.19, 10.69], [-12.39, 2.06, 12.11], [-12.39, -2.06, 12.11], [-2.06, 6.19, 13.57], [0.0, 4.13, 13.57], [-2.06, 2.06, 13.57], [0.0, 0.0, 13.57], [-2.06, 4.13, 15.03], [-10.32, -0.0, 15.03], [-0.0, 0.0, 16.49], [-2.06, 2.06, 16.49], [0.0, 4.13, 16.49], [-2.06, 6.19, 16.49], [-12.39, 2.06, 17.95], [0.0, 2.06, 17.95], [-10.32, -2.06, 19.41], [0.0, 4.13, 19.41], [-2.06, 2.06, 19.41], [0.0, 0.0, 19.41], [-2.06, 4.13, 20.87], [-10.32, 0.0, 20.87], [-0.0, 0.0, 22.33], [-2.06, 2.06, 22.33], [0.0, 4.13, 22.33], [-10.32, -2.06, 22.33], [0.0, 6.19, 23.79], [0.0, 2.06, 23.79], [-10.32, -2.06, 25.24], [-12.38, 0.0, 25.23], [-10.32, 2.07, 25.28], [-12.38, 4.12, 25.22], [-2.05, 4.13, 26.69], [-10.33, 0.02, 26.7], [-12.38, -4.11, 28.08], [-2.12, 2.06, 28.16], [-0.0, 4.11, 28.13], [-10.26, -2.06, 28.16], [-12.37, -1.97, 29.55], [-4.13, 2.07, 6.58], [-6.0, 2.07, 7.87], [-4.13, -0.2, 7.62], [-6.39, -2.06, 7.86], [-4.13, 4.34, 7.61], [-6.19, 0.0, 9.21], [-2.07, 0.0, 9.21], [-4.13, 4.13, 10.61], [-6.2, -2.06, 10.69], [-4.13, 0.0, 10.62], [-6.19, 2.06, 10.69], [-4.13, 2.06, 12.11], [-4.13, 6.19, 12.11], [-6.19, 2.06, 13.57], [-4.13, 0.0, 13.57], [-6.19, 6.19, 13.57], [-4.13, 4.13, 13.57], [-6.19, 0.0, 15.03], [-2.06, -0.0, 15.03], [-4.13, 4.13, 16.49], [-6.19, 6.19, 16.49], [-4.13, 0.0, 16.49], [-6.19, 2.06, 16.49], [-4.13, 2.06, 17.95], [-4.13, 6.19, 17.95], [-2.06, 6.19, 19.41], [-4.13, 0.0, 19.41], [-6.19, -2.06, 19.41], [-4.13, 4.13, 19.41], [-6.19, -0.0, 20.87], [-2.06, 0.0, 20.87], [-4.13, 4.13, 22.33], [-6.19, -2.06, 22.33], [-4.13, 0.0, 22.33], [-2.06, 6.19, 22.33], [-4.13, 2.06, 23.79], [-4.13, 6.19, 23.79], [-2.06, 6.19, 25.26], [-4.13, -0.0, 25.21], [-2.06, 2.06, 25.24], [-4.13, 4.13, 25.23], [-6.2, 0.01, 26.68], [-2.05, -0.02, 26.69], [-4.14, 4.22, 28.1], [-6.29, -2.06, 28.22], [-4.13, -0.1, 28.06], [-1.99, 6.18, 28.26], [-4.16, 6.2, 29.51], [-8.11, 3.92, 41.42], [-10.78, 2.78, 40.6], [-9.35, -0.52, 39.47], [-7.89, 5.22, 38.68], [-10.53, 3.35, 37.51], [-9.09, 0.78, 36.72], [-7.66, -2.36, 35.29], [-10.51, -3.3, 34.37], [-8.78, 2.16, 32.41], [-7.84, -0.29, 30.93], [-10.5, -1.99, 31.45], [-7.84, 4.51, 30.88], [-12.24, -2.97, 41.42], [-2.52, 0.03, 40.6], [-1.09, 4.99, 39.47], [-12.02, -1.66, 38.68], [-2.27, 0.59, 37.51], [-0.83, 6.29, 36.72], [-11.92, -0.82, 35.39], [-2.1, 2.28, 34.13], [-0.78, 7.45, 33.71], [-11.58, 0.89, 32.82], [-1.42, 3.59, 31.23], [-0.88, 0.01, 30.82], [-3.98, 2.54, 41.42], [-6.65, 1.41, 40.6], [-5.22, 6.36, 39.47], [-3.76, 3.84, 38.68], [-6.4, 1.97, 37.51], [-4.96, -0.59, 36.72], [-3.62, 4.56, 35.37], [-6.25, 3.32, 34.63], [-6.13, -0.36, 33.49], [-3.74, 6.2, 32.56], [-4.75, 3.83, 30.95], [-3.92, 0.49, 30.82]], "relaxed_positions_A": [[-8.26, -2.06, 6.58], [-10.13, -2.06, 7.87], [-8.26, 3.93, 7.62], [-10.52, 2.07, 7.86], [-8.26, 0.21, 7.61], [-10.32, 4.13, 9.21], [-6.19, 4.13, 9.21], [-8.26, 0.0, 10.61], [-10.33, 2.06, 10.69], [-8.26, 4.13, 10.62], [-10.32, -2.06, 10.69], [-8.26, -2.06, 12.11], [-8.26, 2.06, 12.11], [-10.32, -2.06, 13.57], [-8.26, 4.13, 13.57], [-10.32, 2.06, 13.57], [-8.26, 0.0, 13.57], [-10.32, 4.13, 15.03], [-6.19, 4.13, 15.03], [-8.26, 0.0, 16.49], [-10.32, 2.06, 16.49], [-8.26, 4.13, 16.49], [-10.32, -2.06, 16.49], [-8.26, -2.06, 17.95], [-8.26, 2.06, 17.95], [-6.19, 2.06, 19.41], [-8.26, 4.13, 19.41], [-10.32, 2.06, 19.41], [-8.26, 0.0, 19.41], [-10.32, 4.13, 20.87], [-6.19, 4.13, 20.87], [-8.26, 0.0, 22.33], [-10.32, 2.06, 22.33], [-8.26, 4.13, 22.33], [-6.19, 2.06, 22.33], [-8.26, -2.06, 23.79], [-8.26, 2.06, 23.79], [-6.2, 2.06, 25.27], [-8.26, 4.13, 25.23], [-6.18, -2.06, 25.26], [-8.26, -0.0, 25.23], [-10.32, 4.11, 26.71], [-6.21, 4.12, 26.71], [-8.27, 0.06, 28.13], [-10.4, 2.05, 28.29], [-8.27, 4.02, 28.11], [-6.13, 2.05, 28.23], [-8.26, 1.99, 29.63], [-12.39, 2.07, 6.58], [-1.87, 6.2, 7.87], [-0.0, 3.93, 7.62], [-2.26, 2.07, 7.86], [-0.0, 0.21, 7.61], [-2.07, 4.13, 9.21], [-10.32, 0.0, 9.21], [-12.39, -4.13, 10.61], [-2.07, 2.06, 10.69], [-12.39, 0.0, 10.62], [-2.06, 6.19, 10.69], [-12.39, 2.06, 12.11], [-12.39, -2.06, 12.11], [-2.06, 6.19, 13.57], [0.0, 4.13, 13.57], [-2.06, 2.06, 13.57], [0.0, 0.0, 13.57], [-2.06, 4.13, 15.03], [-10.32, 0.0, 15.03], [0.0, 0.0, 16.49], [-2.06, 2.06, 16.49], [0.0, 4.13, 16.49], [-2.06, 6.19, 16.49], [-12.39, 2.06, 17.95], [0.0, 2.06, 17.95], [-10.32, -2.06, 19.41], [0.0, 4.13, 19.41], [-2.06, 2.06, 19.41], [0.0, 0.0, 19.41], [-2.06, 4.13, 20.87], [-10.32, 0.0, 20.87], [0.0, 0.0, 22.33], [-2.06, 2.06, 22.33], [0.0, 4.13, 22.33], [-10.32, -2.06, 22.33], [0.0, 6.19, 23.79], [0.0, 2.06, 23.79], [-10.33, -2.06, 25.24], [-12.38, 0.01, 25.24], [-10.31, 2.06, 25.28], [-12.38, 4.12, 25.23], [-2.04, 4.14, 26.68], [-10.32, 0.02, 26.7], [-12.38, -4.12, 28.12], [-2.13, 2.07, 28.14], [-0.0, 4.12, 28.16], [-10.25, -2.06, 28.15], [-12.35, -2.04, 29.53], [-4.13, 2.07, 6.58], [-6.0, 2.07, 7.87], [-4.13, -0.2, 7.62], [-6.39, -2.06, 7.86], [-4.13, 4.34, 7.61], [-6.19, 0.0, 9.21], [-2.07, 0.0, 9.21], [-4.13, 4.13, 10.61], [-6.2, -2.06, 10.69], [-4.13, 0.0, 10.62], [-6.19, 2.06, 10.69], [-4.13, 2.06, 12.11], [-4.13, 6.19, 12.11], [-6.19, 2.06, 13.57], [-4.13, 0.0, 13.57], [-6.19, 6.19, 13.57], [-4.13, 4.13, 13.57], [-6.19, 0.0, 15.03], [-2.06, 0.0, 15.03], [-4.13, 4.13, 16.49], [-6.19, 6.19, 16.49], [-4.13, 0.0, 16.49], [-6.19, 2.06, 16.49], [-4.13, 2.06, 17.95], [-4.13, 6.19, 17.95], [-2.06, 6.19, 19.41], [-4.13, 0.0, 19.41], [-6.19, -2.06, 19.41], [-4.13, 4.13, 19.41], [-6.19, 0.0, 20.87], [-2.06, 0.0, 20.87], [-4.13, 4.13, 22.33], [-6.19, -2.06, 22.33], [-4.13, 0.0, 22.33], [-2.06, 6.19, 22.33], [-4.13, 2.06, 23.79], [-4.13, 6.19, 23.79], [-2.06, 6.19, 25.26], [-4.12, 0.0, 25.24], [-2.05, 2.07, 25.24], [-4.13, 4.12, 25.25], [-6.2, -0.01, 26.69], [-2.04, -0.01, 26.69], [-4.13, 4.19, 28.19], [-6.26, -2.07, 28.22], [-4.13, -0.08, 28.12], [-2.0, 6.18, 28.23], [-4.13, 6.18, 29.54], [-8.13, 4.06, 41.49], [-10.81, 2.93, 40.67], [-9.37, -0.37, 39.54], [-7.91, 5.36, 38.75], [-10.56, 3.49, 37.58], [-9.11, 0.93, 36.8], [-7.74, -2.27, 35.37], [-10.51, -3.27, 34.42], [-8.76, 2.06, 32.51], [-7.8, -0.37, 30.95], [-10.54, -2.01, 31.46], [-7.9, 4.42, 30.92], [-12.26, -2.82, 41.49], [-2.55, 0.18, 40.67], [-1.11, 5.13, 39.54], [-12.04, -1.52, 38.75], [-2.3, 0.74, 37.58], [-0.85, 6.43, 36.8], [-11.87, -0.78, 35.48], [-2.16, 2.27, 34.61], [-0.86, 7.47, 33.72], [-11.62, 0.92, 32.88], [-1.36, 3.72, 31.07], [-1.04, 0.13, 30.87], [-4.0, 2.68, 41.49], [-6.68, 1.55, 40.67], [-5.24, 6.51, 39.54], [-3.78, 3.98, 38.75], [-6.43, 2.11, 37.58], [-4.98, -0.45, 36.8], [-3.61, 4.69, 35.59], [-6.21, 3.49, 34.71], [-6.18, -0.23, 33.58], [-3.78, 6.28, 32.65], [-4.72, 3.89, 31.04], [-4.09, 0.5, 30.91]], "largest_force_eV_per_A": 0.072}, "notes_on_the_results": {"warnings": ["The slab of TiCoSb carries a field, by which its levels are put 0.20 eV higher at the interface than in its middle. The values are less sure for that.", "Alone, the slab of TiCoSb has states deep in its gap, as a face that isn't fully reconstructed does. Its bare levels, the dipole and the work may therefore be far from a real surface's, and so may the line-up where the crystals hardly bond.", "Bi has few states at its Fermi level, which its faces, strain or doping can therefore move, and it's calculated without spin–orbit coupling. On this k-mesh its slab shows a gap of 0.11 eV, within which that level is unsure, and the standard errors allow half of it.", "The joined cell has rearranged, moving an atom of Bi in Bi by 1.7 Å, and another search could end elsewhere."]}, "run_times": ["structure search with the learned potential PET-MAD and D3 (180 atoms): 319 s on 16 vCPUs (AMD EPYC).", "r²SCAN+rVV10 potentials and edges of a bulk crystal in our DFT code (3 atoms): 10 s on 16 vCPUs (Intel Xeon).", "HSE06 band edges of a bulk crystal in our DFT code (3 atoms): 9 s on 16 vCPUs (AMD EPYC).", "r²SCAN+rVV10 relaxation of a slab in our DFT code, 3 runs (36 to 180 atoms): 45 to 1,457 s each on 16 vCPUs (Intel Xeon).", "r²SCAN+rVV10 single point of a slab in our DFT code, 2 runs (144 to 180 atoms): 280 to 676 s each on 60 vCPUs (Intel Xeon).", "r²SCAN+rVV10 single point of a slab in our DFT code (36 atoms): 106 s on 16 vCPUs (Intel Xeon)."]}